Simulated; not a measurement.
{"series": "Adsorption of aniline on hydroxylated (0001) faces of semiconductors", "what_changes": "the compound", "about": "These values are gathered from the members' own records, and the series may have further members that aren't given here. A pair of members is compared in the methods that have both. The methods disagree on it if two put it in opposite orders, each by more than any stated margin, and it's otherwise too close to tell if one is within that margin. Signs are counted likewise. A percentage is null where the mean size is within the margin. Agreement between methods doesn't show that they're right.", "quantities": [{"quantity": "adsorption energy, in eV", "methods_and_checks": ["Plane-wave PAW DFT, with one adsorbate in a periodic slab's cell. A learned potential proposed the poses, r²SCAN+rVV10 relaxed the best, and the other functionals took its lowest structure, which they relaxed again on metals and left as it was elsewhere, so another form may be lower in them. Each value is for the lowest structure found in which the adsorbate stays whole, counted from the clean slab and the free adsorbate, and is negative for binding. A member that reacted in every start, or in effect in its lowest structure, is missing. Reactions weren't searched for and no barrier was calculated, so a member with no remark on a lower product may be only metastable too. Members can also differ in their cell, as each one's coverage shows, and unlike surfaces in their slab's thickness and in how fully they're ended."], "members": [{"member": "4H-SiC(0001), with one OH on each top Si atom", "note": "1.0 per nm²; hydrogen-bonded; its class is unchecked against measurements", "r²SCAN+rVV10": -0.64, "rev-vdW-DF2": -0.56, "RPBE-D3": -0.54, "HSE06-D3": -0.64, "ωB97M-V": -0.67}, {"member": "AlN(0001), with OH on three in four of the top Al atoms and H₂O on the rest", "note": "1.0 per nm²; hydrogen-bonded; counted from a metastable form of the clean slab; its class is unchecked against measurements", "r²SCAN+rVV10": -0.71, "rev-vdW-DF2": -0.62, "RPBE-D3": -0.62, "HSE06-D3": -0.73, "ωB97M-V": -0.68}, {"member": "GaN(0001), with OH on three in four of the top Ga atoms and H₂O on the rest", "note": "1.0 per nm²; hydrogen-bonded; counted from a metastable form of the clean slab; the search also met a lower product of a reaction, at -0.92 eV in r²SCAN+rVV10; its class is unchecked against measurements", "r²SCAN+rVV10": -0.74, "rev-vdW-DF2": -0.67, "RPBE-D3": -0.65, "HSE06-D3": -0.77, "ωB97M-V": -0.72}, {"member": "hydroxylated wurtzite ZnO(0001), with 5.6 bridging OH per nm²", "note": "0.9 per nm²; N bonded to the surface's Zn at 2.17 Å, hydrogen-bonded, with 4 Zn–O bonds of the slab opened; its class is unchecked against measurements", "r²SCAN+rVV10": -1.69, "rev-vdW-DF2": -1.34, "RPBE-D3": -1.69, "HSE06-D3": -1.7, "ωB97M-V": -1.67}], "agreement": {"margin": 0.05, "all methods": {"on_each_member's_sign": {"agree": 4, "disagree": 0}, "on_each_pair's_order": {"agree": 3, "disagree": 0, "too_close_to_tell": 3}}, "rev-vdW-DF2 against r²SCAN+rVV10": {"on_each_member's_sign": {"agree": 4, "disagree": 0}, "on_each_pair's_order": {"agree": 5, "disagree": 0, "too_close_to_tell": 1}, "mean_difference": 0.147, "mean_absolute_difference_as_percent_of_the_mean_size": 15.6, "mean_absolute_difference_in_changes_between_members_as_percent_of_their_mean_size": 26.7}, "RPBE-D3 against r²SCAN+rVV10": {"on_each_member's_sign": {"agree": 4, "disagree": 0}, "on_each_pair's_order": {"agree": 5, "disagree": 0, "too_close_to_tell": 1}, "mean_difference": 0.07, "mean_absolute_difference_as_percent_of_the_mean_size": 7.4, "mean_absolute_difference_in_changes_between_members_as_percent_of_their_mean_size": 9.4}, "HSE06-D3 against r²SCAN+rVV10": {"on_each_member's_sign": {"agree": 4, "disagree": 0}, "on_each_pair's_order": {"agree": 5, "disagree": 0, "too_close_to_tell": 1}, "mean_difference": -0.015, "mean_absolute_difference_as_percent_of_the_mean_size": 1.6, "mean_absolute_difference_in_changes_between_members_as_percent_of_their_mean_size": 3.1}, "ωB97M-V against r²SCAN+rVV10": {"on_each_member's_sign": {"agree": 4, "disagree": 0}, "on_each_pair's_order": {"agree": 3, "disagree": 0, "too_close_to_tell": 3}, "mean_difference": 0.01, "mean_absolute_difference_as_percent_of_the_mean_size": 2.6, "mean_absolute_difference_in_changes_between_members_as_percent_of_their_mean_size": 5.7}}}]}